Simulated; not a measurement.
{"property": "nucleation of a metal on a surface: a small cluster, flat against heaped", "metal": "Ag", "atoms": 2, "substrate": "Ir(111)", "series": ["Ag clusters on Ir(111), by the number of atoms", "Clusters of 2 atoms on Ir(111), by the metal", "Clusters of 2 Ag atoms, by the substrate"], "slab": "The slab was cut from the bulk crystal, and its lowest 32 atoms are held. Its cell has 64 atoms.", "method": "Plane-wave PAW DFT, with a dipole correction, a 3×3 k-mesh and 0.15 eV of Gaussian smearing, from which the energies are extrapolated to none. r²SCAN+rVV10 (cutoff 570 eV) chose the structures. RPBE (420 eV) and PBEsol (420 eV) relaxed those again wherever they give a value, with no wider search. Each of these has its own lattice constant. In the DFT code each final energy had a search for lower electronic states with collinear spins, which doesn't try every magnetic order. There is no spin–orbit, zero-point or thermal term, and no vibrations were calculated. The free atom is in each method's lowest state, which needn't be the real atom's.", "search": "The learned potentials PET-MAD-S v1.6.0 and PET-OMat-S v1.0.0 (with D3) relaxed 200 random, grown and altered starts, and any that split or came within 4.3 Å of its periodic image was dropped. r²SCAN+rVV10 at 450 eV on a 2×2 k-mesh shifted off Γ began to relax 7 of their low structures, and went on with 3, of which 2 had the full settings. A potential also chose some of the relaxations' steps, but every structure here ends on DFT's own forces (at most 0.06 eV/Å, or 0.08 in the other relaxed methods).", "definitions": "A cluster is heaped if an atom sits on top of others, or stands over 1.2 Å above one and clearly further from the slab, so an upright one counts. Any other is called flat, and can be tilted, puckered or even three-dimensional. Either may be a saddle. One under which a bond of the slab has parted counts apart, as reacted. Reactions, alloying and defects weren't searched for. But for their difference, the energies are of the lower of flat and heaped, and a positive binding is a gain.", "known_errors": "This method missed our own marks against measurements. In r²SCAN+rVV10, dimers' binding on metals had a median error of 47% (0.09 eV; always guessing the measured median gives 34%), too strong in 6 of 14, with the right sign in 10 of 11 changes over 0.1 eV. Lone atoms' binding, nearly all on metals, had a median error of 26% (0.53 eV; always guessing the measured median gives 15%), too strong in 21 of 26, with the right sign in 48 of 62 changes over 0.1 eV. Whether the flat cluster of six is the lower gave the observed wetting in 50 of 59 pairs, and wrongly said 'wets' in 9 and 'does not wet' in 0, while guessing that metals alone are wetted gets 50. No nitride, silica or passivated face was among these. A search of twice the effort from another seed, on 25 random pairs of this sort, ended over 0.1 eV lower for 8 of 129 structures and as much higher for 1 (by at most 1.2 eV, or 11% of that one's binding against free atoms). It found 6 forms that the first hadn't, and missed 3. With a denser mesh (and a metal one layer thicker) or a wider sheet, the binding per atom of 12 clusters of four against free atoms moved by at most 0.09 eV (2%). Heaped less flat moved by at most 0.11 eV (10% of its mean size), but for one case whose new search missed the lowest heap, by 2.0 eV.", "energies_eV": {"binding per atom, against lone adatoms": {"r²SCAN+rVV10": 0.05, "RPBE": 0.0, "PBEsol": 0.05}, "binding of the last atom, against a lone adatom": {"r²SCAN+rVV10": 0.09, "RPBE": 0.01, "PBEsol": 0.1}, "energy per atom over the bulk metal": {"r²SCAN+rVV10": 0.17, "RPBE": -0.03, "PBEsol": 0.18}, "binding per atom, against free atoms": {"r²SCAN+rVV10": 3.01, "RPBE": 2.04, "PBEsol": 2.91}}, "agreement_on_the_sign": {"binding per atom, against lone adatoms": "too close to tell, as a value is within 0.04 eV of zero"}, "forms_not_found": {"heaped": "The potentials' search gave no heaped structure, so DFT tried none."}, "structures_in_r²SCAN+rVV10": {"surface_cell_ang": [[10.84, 0.0], [5.42, 9.39]], "flat": {"shape": "a line", "raised_atoms": 0, "distances_between_neighbours_ang": [2.82], "each_atom's_nearest_in_the_slab_ang": ["Ir 2.73, Ir 2.74, Ir 2.76", "Ir 2.73, Ir 2.74, Ir 2.76"], "heights_over_the_clean_slab's_highest_atom_but_H_ang": [2.24, 2.24], "largest_move_of_a_slab_atom_but_H_ang": 0.04, "bader_charge_e": 0.37, "atoms'_Hirshfeld_moments_muB": [0.0, 0.0], "moment_of_the_cell_muB": 0.0, "work_function_eV": 4.5, "binding_within_the_cluster_lifted_off_and_frozen_eV": 1.56, "binding_of_that_frozen_cluster_to_the_slab_eV": 4.45, "distance_to_its_periodic_image_ang": 8.0, "atoms_from_its_middle_ang": ["Ag 0.71 1.22 0.00", "Ag -0.71 -1.22 0.00"], "nearest_slab_atoms_ang": ["Ir -2.08 -1.97 -2.24", "Ir 0.66 2.79 -2.24", "Ir 2.05 0.39 -2.23", "Ir 0.69 -1.97 -2.23", "Ir -0.72 0.42 -2.22"]}}, "lone_adatom": {"binding_against_the_free_atom_eV": {"r²SCAN+rVV10": 2.96, "RPBE": 2.04, "PBEsol": 2.86}, "in_r²SCAN+rVV10": {"each_atom's_nearest_in_the_slab_ang": ["Ir 2.72, Ir 2.72, Ir 2.72"], "heights_over_the_clean_slab's_highest_atom_but_H_ang": [2.21], "largest_move_of_a_slab_atom_but_H_ang": 0.03, "bader_charge_e": 0.25, "atoms'_Hirshfeld_moments_muB": [0.0], "moment_of_the_cell_muB": 0.0, "work_function_eV": 4.85}}, "free_atom's_unpaired_electrons": {"r²SCAN+rVV10": 1.0, "RPBE": 1.0, "PBEsol": 1.0}, "bulk_metal_cohesive_energy_eV": {"r²SCAN+rVV10": 3.17, "RPBE": 2.02, "PBEsol": 3.09}, "clean_slab_in_r²SCAN+rVV10": {"work_function_eV": 5.57}, "run_times": ["search for a cluster's structures on the learned potential PET-MAD-S v1.6.0, 2 runs (65 to 66 atoms): 123 to 340 s each on 8 vCPUs (AMD EPYC).", "search for a cluster's structures on the learned potential PET-OMat-S v1.0.0, 2 runs (65 to 66 atoms): 68 to 234 s each on 8 vCPUs (AMD EPYC).", "r²SCAN+rVV10 points of a first look at a cluster (first steps chosen on PET-MAD-S v1.6.0, corrected to them), in the DFT code, 6 runs (65 to 66 atoms): 121 to 198 s each on 8 vCPUs (AMD EPYC 9755, Intel Xeon).", "r²SCAN+rVV10 points of a first look at a cluster (first steps chosen on PET-OMat-S v1.0.0, corrected to them), in the DFT code, 4 runs (66 atoms): 123 to 171 s each on 8 vCPUs (AMD EPYC 9755, Intel Xeon).", "r²SCAN+rVV10 points that relax a cluster, with the search for lower states (first steps chosen on PET-OMat-S v1.0.0, corrected to them), in the DFT code (66 atoms): 1,426 s on 16 vCPUs (Intel Xeon).", "r²SCAN+rVV10 points that relax a cluster, with the search for lower states (first steps chosen on PET-MAD-S v1.6.0, corrected to them), in the DFT code, 3 runs (65 to 66 atoms): 1,110 to 1,891 s each on 16 vCPUs (AMD EPYC 9755, Intel Xeon).", "RPBE points that relax a cluster, with the search for lower states (first steps chosen on PET-OMat-S v1.0.0, corrected to them), in the DFT code (66 atoms): 358 s on 16 vCPUs (AMD EPYC).", "PBEsol points that relax a cluster, with the search for lower states (first steps chosen on PET-OMat-S v1.0.0, corrected to them), in the DFT code (66 atoms): 338 s on 16 vCPUs (Intel Xeon 6975P-C).", "r²SCAN+rVV10 single points of a cluster lifted off its slab, with the search for lower states, in the DFT code (2 atoms): 67 s on 8 vCPUs (AMD EPYC 9755).", "r²SCAN+rVV10 relaxation of a bulk metal in the DFT code, 2 runs (1 atoms): 9 to 12 s each on 8 vCPUs (AMD EPYC).", "r²SCAN+rVV10 relaxation of a clean slab (64 atoms): 576 s on 16 vCPUs (AMD EPYC).", "test of whether clusters break a slab's bonds, on the learned potential PET-MAD-S v1.6.0 (68 atoms): 56 s on 4 vCPUs (Intel Xeon).", "test of whether clusters break a slab's bonds, on the learned potential PET-OMat-S v1.0.0 (68 atoms): 68 s on 4 vCPUs (AMD EPYC).", "RPBE relaxation of a bulk metal in the DFT code, 2 runs (1 atoms): 8 to 9 s each on 8 vCPUs (AMD EPYC).", "RPBE relaxation of a clean slab, 2 runs (64 atoms): 17 to 222 s each on 16 vCPUs (AMD EPYC).", "RPBE points that relax a cluster, with the search for lower states (first steps chosen on PET-MAD-S v1.6.0, corrected to them), in the DFT code (65 atoms): 571 s on 16 vCPUs (Intel Xeon).", "PBEsol relaxation of a bulk metal in the DFT code, 2 runs (1 atoms): 8 s each on 8 vCPUs (AMD EPYC).", "PBEsol relaxation of a clean slab, 2 runs (64 atoms): 17 to 204 s each on 16 vCPUs (AMD EPYC).", "PBEsol points that relax a cluster, with the search for lower states (first steps chosen on PET-MAD-S v1.6.0, corrected to them), in the DFT code (65 atoms): 805 s on 16 vCPUs (Intel Xeon).", "r²SCAN+rVV10 single point of a clean slab, with the search for lower states, in the DFT code (64 atoms): 574 s on 16 vCPUs (AMD EPYC).", "r²SCAN+rVV10 states of a free atom in the DFT code (1 atoms): 38 s on 8 vCPUs (AMD EPYC).", "RPBE single point of a clean slab, with the search for lower states, in the DFT code (64 atoms): 209 s on 16 vCPUs (AMD EPYC).", "RPBE states of a free atom in the DFT code (1 atoms): 10 s on 8 vCPUs (AMD EPYC).", "PBEsol single point of a clean slab, with the search for lower states, in the DFT code (64 atoms): 223 s on 16 vCPUs (AMD EPYC).", "PBEsol states of a free atom in the DFT code (1 atoms): 9 s on 8 vCPUs (AMD EPYC)."]}